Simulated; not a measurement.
{"subject": "a clean grain boundary", "material": "RuAl (CsCl type)", "boundary": "Σ17 (530)[001] symmetric tilt boundary", "method": "Plane-wave PAW DFT in our DFT code, at 0 K, without vibrations or spin–orbit coupling. The cell is a periodic bicrystal of 108 atoms, with two equivalent boundaries about 14 Å apart. r²SCAN relaxed its atoms (to 0.01 eV/Å, from a shaken start in place of the program's test for saddles) and its third vector, with the other two held at r²SCAN's bulk lattice. The boundary's energy is the bicrystal's excess over the perfect crystal, on the same k-points in the plane. The work of separation is the energy to part one boundary into two faces in the same repeat, so it has no plastic work and no larger reconstruction. The faces are as the cut leaves them, and may keep part of the boundary. r²SCAN relaxed the faces on a coarser mesh, and their energy is on the bicrystal's. The values in PBEsol and RPBE are single points on r²SCAN's structures, scaled evenly to each method's own bulk volume. The bicrystal's mesh has 64 k-points, a Gaussian smearing of 0.15 eV is extrapolated to none, and the smooth cutoff's middle is 450 eV in r²SCAN, 450 eV in PBEsol and 450 eV in RPBE. The search for lower electronic states was on for these energies.", "search": "Potentials only proposed the structures. 763 trials, many with annealing, varied the grains' slide and the boundary's number of atoms, in repeats of up to 2 coincidence cells, at the crystal's own composition. Most ran on the learned potential NEP89, and the learned potential PET-MAD ranked the best. The first two searches, which were independent, ended on the same energy. r²SCAN relaxed 4 candidates, and this is the lowest that ended soundly, or the simplest within 0.003 J/m² plus 0.7% of it. The cut is the weakest that the potential found among 90 flat and wavy ones.", "lab_check": "Our energies of conducting compounds' boundaries have no lab check, as we found no usable measurement.", "our_tests": "These are of samples from all our crystals. Of 62 boundaries searched again, about three times as long and from other seeds, 4 fell by 3 to 5% in energy and no other by over 1%. In 30, grains 1.7 times as thick changed the energy by 1.3% on average (at most 6.5%), and the excess volume by 0.03 Å (10% of its mean). Relaxing 13 again, with no symmetry and the program's own tolerances and test for saddles, left 12 within 0.5%, while one grain of the other transformed. On six, VASP's r²SCAN was within 3% of our DFT code's in the work of separation, and in the energy within 4%, or 0.003 J/m² for a twin of 0.02.", "doubts": ["Its work of separation is an upper bound, as a larger repeat or a further search may find a weaker cut.", "Some of these results are doubtful; see the notes after them."], "geometry": {"relation": "The upper grain is the lower one turned by 180° about the boundary's normal.", "disorientation_deg": 28.1, "lower_grain's_directions": {"x": "[001]", "y": "[3-50]"}, "r²SCAN_lattice_constants_A": [2.983, 2.983, 2.983], "in_series": ["symmetric tilt about [001], at 61.9° (the tilt angle, which is 0° on (100))"]}, "boundary_energy_J_m2": {"r²SCAN": 1.471, "PBEsol": 1.486, "RPBE": 1.324}, "work_of_separation_J_m2": {"r²SCAN": 3.64, "PBEsol": 3.85, "RPBE": 3.06}, "agreement": "The methods agree on the sign of the boundary's energy, and span 11% of r²SCAN's value. The methods agree on the sign of the work of separation, and span 22% of r²SCAN's value.", "r²SCAN_form": {"about": "A bond joins unlike atoms within 3.23 Å, so any between like atoms go uncounted. An atom is disturbed if its nearest shells, of twelve or more atoms, lie, as a root mean square, over a tenth of the shortest bond from their places in either grain. A hole's radius is the distance from its middle to the nearest nucleus. Counts are for one boundary.", "excess_volume_A3_per_A2": 0.23, "repeat_in_coincidence_cells": 1, "repeat's_area_A2": 51.9, "the_boundary's_plane_is": "no mirror or glide plane", "disturbed_atoms_per_nm2": 38.5, "net_bonds_missing_per_nm2": 11.6, "bonds_cut_in_separation_per_nm2": 30.8, "shortest_distances_A": {"bicrystal": {"Al–Al": 2.62, "Al–Ru": 2.39, "Ru–Ru": 2.59}, "bulk": {"Al–Al": 2.98, "Al–Ru": 2.58, "Ru–Ru": 2.98}}, "roomiest_hole's_radius_A": {"bicrystal": 2.1, "bulk": 1.67}}, "r²SCAN_sites": {"about": "The 12 most disturbed of the boundary's unlike sites, and then the bulk's.", "columns": ["element", "height_over_the_boundary_A", "in_each_repeat", "bonds", "shortest_bond_A", "mean_bond_A", "voronoi_volume_A3"], "rows": [["Ru", 0.23, 1, 4, 2.48, 2.7, 15.1], ["Al", -0.72, 1, 6, 2.39, 2.41, 12.4], ["Ru", -0.63, 1, 10, 2.65, 2.8, 15.7], ["Al", 1.31, 1, 7, 2.41, 2.44, 12.3], ["Al", -2.03, 1, 6, 2.47, 2.57, 14.1], ["Ru", -0.58, 1, 6, 2.41, 2.56, 13.1], ["Al", 0.58, 1, 6, 2.48, 2.61, 14.4], ["Ru", -1.86, 1, 6, 2.65, 2.66, 13.8], ["Al", 2.65, 1, 7, 2.48, 2.54, 13.6], ["Al", -0.8, 1, 9, 2.5, 2.7, 14.6], ["Al", -0.68, 1, 8, 2.59, 2.67, 14.4], ["Ru", 1.61, 1, 8, 2.58, 2.69, 15.0], ["Ru", "bulk", null, 8, 2.58, 2.58, 13.3], ["Al", "bulk", null, 8, 2.58, 2.58, 13.3]]}, "r²SCAN_other_forms": [{"repeat_in_coincidence_cells": 1, "boundary_energy_J_m2": 1.576, "excess_volume_A3_per_A2": 0.24}, {"repeat_in_coincidence_cells": 1, "boundary_energy_J_m2": 1.632, "excess_volume_A3_per_A2": 0.25}], "r²SCAN_structure": {"about": "The relaxed bicrystal, in Cartesian Å. One boundary lies at z = 14.04, and the other at about 0.", "cell": [[2.983, 0.0, 0.0], [0.0, 17.394, 0.0], [0.0, 0.0, 28.082]], "atoms": ["Ru 0.00 15.75 0.23", "Al 0.00 6.95 0.58", "Ru 1.49 9.02 1.09", "Al 0.00 0.64 1.31", "Al 0.00 11.25 1.34", "Ru 1.49 2.58 1.44", "Ru 1.49 13.37 1.61", "Al 0.00 4.54 1.78", "Ru 1.49 6.47 2.50", "Al 0.00 15.21 2.65", "Ru 1.49 17.27 3.06", "Al 0.00 8.54 3.08", "Ru 1.49 10.68 3.40", "Al 0.00 2.01 3.56", "Al 0.00 12.71 3.80", "Ru 1.49 4.04 3.97", "Ru 1.49 14.68 4.57", "Al 0.00 6.04 4.59", "Ru 1.49 8.09 5.06", "Al 0.00 16.75 5.10", "Al 0.00 10.16 5.47", "Ru 1.49 1.43 5.55", "Ru 1.49 12.21 5.95", "Al 0.00 3.49 6.02", "Ru 1.49 5.52 6.63", "Al 0.00 14.21 6.65", "Al 0.00 7.58 7.10", "Ru 1.49 16.25 7.13", "Ru 1.49 9.65 7.54", "Al 0.00 0.93 7.56", "Al 0.00 11.69 8.02", "Ru 1.49 3.00 8.06", "Ru 1.49 13.68 8.70", "Al 0.00 5.00 8.72", "Ru 1.49 7.06 9.14", "Al 0.00 15.71 9.19", "Al 0.00 9.16 9.55", "Ru 1.49 0.40 9.58", "Al 0.00 2.43 10.03", "Ru 1.49 11.24 10.12", "Ru 1.49 4.37 10.83", "Al 0.00 13.21 10.86", "Al 0.00 6.46 11.13", "Ru 1.49 15.20 11.30", "Al 0.00 17.36 11.51", "Ru 1.49 8.63 11.57", "Al 0.00 10.70 12.01", "Ru 1.49 2.05 12.18", "Ru 1.49 6.00 13.24", "Al 0.00 3.99 13.25", "Al 0.00 7.95 13.32", "Al 0.00 14.64 13.37", "Ru 1.49 12.39 13.41", "Ru 1.49 16.99 13.47", "Ru 0.00 1.65 14.27", "Al 0.00 10.45 14.62", "Ru 1.49 8.37 15.13", "Al 0.00 16.75 15.35", "Al 0.00 6.14 15.38", "Ru 1.49 14.81 15.48", "Ru 1.49 4.03 15.65", "Al 0.00 12.86 15.82", "Ru 1.49 10.92 16.54", "Al 0.00 2.19 16.69", "Ru 1.49 0.12 17.10", "Al 0.00 8.85 17.13", "Ru 1.49 6.72 17.44", "Al 0.00 15.38 17.60", "Al 0.00 4.69 17.84", "Ru 1.49 13.35 18.01", "Ru 1.49 2.71 18.61", "Al 0.00 11.35 18.63", "Ru 1.49 9.30 19.10", "Al 0.00 0.64 19.14", "Al 0.00 7.23 19.52", "Ru 1.49 15.96 19.59", "Ru 1.49 5.19 20.00", "Al 0.00 13.90 20.06", "Ru 1.49 11.87 20.67", "Al 0.00 3.18 20.69", "Al 0.00 9.81 21.14", "Ru 1.49 1.14 21.17", "Ru 1.49 7.74 21.58", "Al 0.00 16.46 21.60", "Al 0.00 5.71 22.06", "Ru 1.49 14.40 22.10", "Ru 1.49 3.71 22.74", "Al 0.00 12.40 22.76", "Ru 1.49 10.33 23.18", "Al 0.00 1.69 23.23", "Al 0.00 8.23 23.59", "Ru 1.49 16.99 23.62", "Al 0.00 14.96 24.07", "Ru 1.49 6.16 24.16", "Ru 1.49 13.02 24.87", "Al 0.00 4.19 24.90", "Al 0.00 10.93 25.17", "Ru 1.49 2.19 25.34", "Al 0.00 0.04 25.55", "Ru 1.49 8.76 25.61", "Al 0.00 6.69 26.05", "Ru 1.49 15.34 26.22", "Ru 1.49 11.40 27.28", "Al 0.00 13.40 27.29", "Al 0.00 9.45 27.36", "Al 0.00 2.75 27.41", "Ru 1.49 5.00 27.45", "Ru 1.49 0.41 27.51"]}, "notes_on_the_results": {"doubts": ["The grains are distorted even in their middles (an atom's neighbours lie up to 0.13 Å from their places), so the two boundaries interact. ", "Its other forms may differ from it only in their grains' thickness.", "In r²SCAN, PBEsol and RPBE the cleaved cell is spin-polarised."]}, "run_times": ["search for the boundary's low forms, on the learned potential NEP89 (in LAMMPS) and the learned potential PET-MAD, 2 runs: 1,132 to 1,235 s each on 16 vCPUs (AMD EPYC).", "r²SCAN relaxation of the bulk, in our DFT code (2 atoms): 21 s on 16 vCPUs (AMD EPYC).", "r²SCAN relaxation of one form of the boundary, with single points of it and of the perfect crystal, in our DFT code, 3 runs (108 to 112 atoms): 398 to 999 s each on 16 vCPUs (Intel Xeon).", "r²SCAN relaxation of one form of the boundary, with single points of it and of the perfect crystal, in our DFT code (220 atoms): 583 s on 32 vCPUs (AMD EPYC).", "r²SCAN single points of the bicrystal and the perfect crystal, in our DFT code, 3 runs (108 to 112 atoms): 738 to 1,398 s each on 32 vCPUs (AMD EPYC, Intel Xeon).", "search for the weakest cut, on the learned potential PET-MAD (108 atoms): 86 s on 16 vCPUs (AMD EPYC).", "r²SCAN relaxation and single point of the cleaved cell, in our DFT code (108 atoms): 3,932 s on 32 vCPUs (AMD EPYC).", "PBEsol relaxation of the bulk, in our DFT code (2 atoms): 11 s on 16 vCPUs (AMD EPYC).", "PBEsol single points of the bicrystal and the perfect crystal, in our DFT code (108 atoms): 393 s on 16 vCPUs (AMD EPYC).", "PBEsol single point of the cleaved cell, in our DFT code (108 atoms): 369 s on 32 vCPUs (Intel Xeon).", "RPBE relaxation of the bulk, in our DFT code (2 atoms): 16 s on 16 vCPUs (AMD EPYC).", "RPBE single points of the bicrystal and the perfect crystal, in our DFT code (108 atoms): 433 s on 16 vCPUs (AMD EPYC).", "RPBE single point of the cleaved cell, in our DFT code (108 atoms): 260 s on 32 vCPUs (Intel Xeon)."]}